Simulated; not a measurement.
{"property": "ideal tensile strength", "host": "RuO2", "host_structure": "rutile-type", "load": "tension along [1 1 0]", "series": ["Ideal strengths of rutile-type RuO2", "The ideal strength of rutile-type crystals in tension along [1 1 0]"], "definition": "The crystal is stretched along [1 1 0], which is z, with its atoms and the other five stresses relaxed. The x axis is along [0 0 1]. The ideal strength is the first peak of the true stress against the engineering strain, along a path that keeps the cell's periodicity and the symmetry that the load leaves. It is an upper bound for a crystal with no defects, and real ones usually fail far below it.", "method": "r²SCAN, PBEsol and RPBE each relaxed the crystal and followed its own path, in VASP 6.6.1 (a patched build), in a cell of 6 atoms with 1,458 k-points and Methfessel–Paxton smearing of 0.2 eV. All values are from plane waves to 600 eV and the PAW datasets Ru_sv_GW and O_GW_new. Stresses were corrected for the basis's Pulay stress. An optimiser of ours relaxed whatever the load's symmetry leaves free, until what was left should change the stress by about 1% or 0.02 GPa, though a point, even the peak, can be some 6% high where the crystal is about to give way. The highest point was then nudged, within that symmetry, and relaxed again more tightly. A fall of under 2% or 0.12 GPa isn't counted as a peak. The peak is the highest calculated point, so its strain can be off by half a step, and its stress can be about 2% low. The runs had no spin. r²SCAN's path was tested near its highest stress, and further back if it was unstable there. The test took the phonons by finite displacements (Phonopy), at the 4 wavevectors of a supercell of 24 atoms with 192 k-points, and long waves in every direction from the elastic constants under that stress. It misses instabilities at other wavevectors, and any that has healed by that strain. Wavevectors are in the conventional cell's reciprocal vectors. There is no spin–orbit coupling, zero-point motion or temperature.", "known_errors": "On the cases calculated so far, the main method missed its check against published measurements, most of them taken from abstracts or at second hand: the limit in tension should be at least the strength of the best whiskers, nanowires and sheets, and was 2.4 times that at the median of 31 axes. But it was over 10% below in 5, mostly fcc metals along [1 1 0], whose measurements are themselves doubtful. Over all, the order was right in 84% of the pairs whose measurements differ by over 30%. In a sample of cases, a finer k-mesh with less smearing moved most peaks by under 1%, but several metals' by up to 7%. Where a curve pauses, the mesh can also decide whether that pause counts as the first peak, and so change the value severalfold. Single points in a second code, our DFT code, on the same structures gave most peak stresses within 2%, and all over 1 GPa within 6%. A metal's first slope is less certain than its peak. ", "doubts": ["Some of these results are doubtful; see the notes after them."], "peak_stress_GPa": {"r2SCAN": 28.4, "PBEsol": 21.3, "RPBE": 21.2}, "agreement": "The methods span 7.2 GPa, or 30% of their mean size.", "strain_at_the_peak_percent": {"r2SCAN": 9.4, "PBEsol": 6.9, "RPBE": 8.8}, "how_the_path_ends": {"r2SCAN": "The stress falls steeply or the crystal gives way between the peak and a strain of 9.7%.", "PBEsol": "The stress passes through a smooth peak.", "RPBE": "The stress falls steeply or the crystal gives way between the peak and a strain of 9.1%."}, "earlier_instability": "In r²SCAN the path becomes unstable at about 4.3% strain and 17.3 GPa, which is 61% of its highest stress, by a soft phonon at q = (0, 0, 0.5). Beyond that the crystal would leave this path. It may fail there, or turn into a less symmetric form that carries more, which wasn't followed.", "peak_stress_over_modulus_under_this_load_r2SCAN": 0.061, "unstrained_crystal": {"space_group": "P4_2/mnm (136)", "conventional_cell_to_which_the_indices_refer": {"r2SCAN": {"a_ang": 4.479, "c_ang": 3.108}, "PBEsol": {"a_ang": 4.466, "c_ang": 3.093}, "RPBE": {"a_ang": 4.561, "c_ang": 3.134}}, "modulus_under_this_load_from_the_elastic_constants_r2SCAN_GPa": 466, "the_same_from_a_parabola_through_the_path's_first_three_points_r2SCAN_GPa": 464, "structure_r2SCAN": {"cell_ang": [[0.0, 3.167, 3.167], [0.0, -3.167, 3.167], [3.108, 0.0, 0.0]], "atoms_ang": ["Ru 0.000 0.000 0.000", "Ru 1.554 0.000 3.167", "O 0.000 0.000 1.934", "O 0.000 0.000 4.401", "O 1.554 -1.934 3.167", "O 1.554 1.934 3.167"]}}, "path_r2SCAN": {"columns": ["strain_percent", "stress_GPa", "energy_meV_per_atom", "volume_change_percent", "strain_along_x_percent", "strain_along_y_percent", "the_Ru–O_bond_that_stretches_most_ang"], "rows": ["0.0 | -0.01 | 0.0 | 0.0 | 0.0 | 0.0 | 1.934", "1.0 | 4.49 | 1.4 | 0.7 | -0.4 | 0.0 | 1.95", "2.5 | 10.7 | 8.8 | 1.7 | -0.9 | 0.1 | 1.972", "5.0 | 19.8 | 33.5 | 3.4 | -1.8 | 0.2 | 2.014", "6.2 | 23.5 | 50.9 | 4.2 | -2.3 | 0.3 | 2.035", "7.5 | 26.5 | 70.8 | 5.0 | -2.8 | 0.5 | 2.055", "8.8 | 28.3 | 92.5 | 5.5 | -3.8 | 0.9 | 2.067", "9.4 | 28.4 | 103.7 | 5.5 | -4.8 | 1.4 | 2.065", "9.7 | 21.1 | 106.0 | 3.3 | -9.9 | 4.6 | 2.027"]}, "tests_of_stability_r2SCAN": {"columns": ["strain_percent", "lowest_phonon", "stiffness_of_the_softest_long_wave_GPa"], "rows": ["2.5 | 1.63 THz at q = (0.5, 0.5, 0) | 30.9", "5.0 | 3.73i THz at q = (0, 0, 0.5) | 33.6", "6.2 | 6.43i THz at q = (0, 0, 0.5) | 34.6", "8.8 | 7.17i THz at q = (0.5, 0.5, 0.5) | 22.3"]}, "path_PBEsol_strain_percent_and_stress_GPa": "0.0 -0.01; 1.0 4.37; 2.5 10.4; 3.8 14.8; 4.4 16.8; 5.0 18.6; 6.2 21.0; 6.9 21.3; 7.2 21.0; 7.5 12.9", "path_RPBE_strain_percent_and_stress_GPa": "0.0 0.0; 1.0 3.79; 2.5 8.98; 5.0 16.0; 6.2 18.5; 7.5 20.5; 8.8 21.2; 9.1 18.1", "at_the_highest_stress_r2SCAN": {"space_group": "Cmmm (65)", "stresses_xx_yy_zz_yz_xz_xy_GPa_tension_positive": [0.01, -0.01, 28.4, 0.0, 0.0, 0.0], "bonds_in_the_cell_with_their_lengths_unstrained_and_here_ang": ["2 Ru–O: 1.93 to 2.06", "4 Ru–O: 1.98 to 2.04", "2 Ru–O: 1.93 to 1.93", "4 Ru–O: 1.98 to 1.96"], "structure": {"cell_ang": [[0.0, 3.211, 3.464], [0.0, -3.211, 3.464], [2.958, 0.0, 0.0]], "atoms_ang": ["Ru 0.000 0.000 0.000", "Ru 1.479 0.000 3.464", "O 0.000 0.000 2.065", "O 0.000 0.000 4.864", "O 1.479 -1.930 3.464", "O 1.479 1.930 3.464"]}}, "notes_on_the_results": {"doubts": ["At the highest stress, r²SCAN has a state with moments of up to 0.8 μB that is 12.0 meV an atom lower. On the same structure its stress is about 13.0 GPa, against 28.4 without spin.", "That order isn't included."]}, "run_times": ["r²SCAN relaxation of the crystal, in VASP (6 atoms): 337 s on 32 vCPUs (AMD EPYC).", "r²SCAN relaxations along the path, in VASP, 2 runs (6 atoms): 180 to 1,349 s each on 32 vCPUs (AMD EPYC).", "r²SCAN single point at the peak, and a trial of moments, in VASP (6 atoms): 224 s on 32 vCPUs (Intel Xeon).", "r²SCAN phonons and stiffness of the unstrained crystal, in VASP (24 atoms): 2,859 s on 32 vCPUs (AMD EPYC).", "r²SCAN phonons and stiffness of the strained crystal, in VASP, 4 runs (24 atoms): 5,001 to 6,219 s each on 32 vCPUs (AMD EPYC).", "PBEsol relaxation of the crystal, in VASP (6 atoms): 79 s on 32 vCPUs (AMD EPYC).", "PBEsol relaxations along the path, in VASP (6 atoms): 864 s on 32 vCPUs (Intel Xeon).", "RPBE relaxation of the crystal, in VASP (6 atoms): 84 s on 32 vCPUs (AMD EPYC).", "RPBE relaxations along the path, in VASP (6 atoms): 1,184 s on 32 vCPUs (AMD EPYC)."]}